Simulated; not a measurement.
{"formula": "Cm2Ni2Cu", "space_group": "Immm", "property": "plasma frequency and Fermi velocity", "method": {"name": "r²SCAN", "program": "The DFT code and BoltzTraP2 26.3.1", "known_error": "In our tests on 28 metals, its plasma frequencies missed the measured ones by 13% in the median and were mostly too high, most of all in the magnets Fe and FeSn, at 1.7 and 2.6 times the measured."}, "notes": ["BoltzTraP2 interpolated the bands from 6991 irreducible k-points. The sums over the Fermi surface are at 300 K, without spin–orbit coupling, averaged over magnetic domains. The plasma frequency is Drude's, unscreened. All electrons are taken to have one mean free path λ, which isn't calculated. Correlations that make electrons heavier are left out.", "In reality an actinide's 5f bands are much changed by spin–orbit coupling and by correlation, which are left out, so these figures are only a rough guide wherever those bands reach the Fermi level.", "These are the figures of the magnetic order that is given, and can change much with that order.", "The remaining notes are on the crystal's structure and ground state.", "Nearly all the compounds of Cm from which the hull is built are copies of like elements' compounds, so a missing competing phase is likelier than usual.", "r²SCAN can choose the wrong magnetic order in a metal."], "values": {"plasma_frequency_eV": 2.83, "rms_fermi_velocity_1e5_m_per_s": 3.23, "resistivity_times_mean_free_path_1e-16_ohm_m2": 21.4, "lowest_plasma_frequency_eV": 2.38, "highest_plasma_frequency_eV": 3.15, "resistivity_times_mean_free_path_along_best_axis_1e-16_ohm_m2": 18.0, "resistivity_times_mean_free_path_along_worst_axis_1e-16_ohm_m2": 27.9}, "structure": {"cell": {"a": 4.215, "b": 5.188, "c": 8.234}, "sites": [["Cm", "4i", 0, 0, 0.3029], ["Ni", "4g", 0, 0.2569, 0], ["Cu", "2b", 0, 0.5, 0.5]], "relaxed_in": "r²SCAN", "starting_structure": "a guess, made by putting other elements into another crystal's structure, with its cell estimated from like compounds, by learned potentials and a fit to DFT's volumes"}, "ground_state": {"method": "r²SCAN", "program": "dft", "energy_above_hull_meV_per_atom": 0, "magnetic_order": "antiferromagnetic"}, "notes_on_the_results": {"notes": ["The plasma frequency is 3.15 eV along a, 2.89 along b and 2.38 along c, with a root mean square of 2.83. On their own k-mesh, these sums have 0.53 states per eV and atom at the Fermi level.", "The resistivity times λ is 18.0 × 10⁻¹⁶ Ω m² along a, 20.5 along b and 27.9 along c, with a harmonic mean of 21.4."]}, "run_times": {"this_property": ["r²SCAN single point with band energies, 33 runs (10 atoms, 480 k-points, spin-polarised): from 56 s (bands at 389 k-points) to 6.5 min (bands at 287 k-points) on 16 vCPUs, summing to 65 min.", "BoltzTraP2, band interpolation and Boltzmann transport, 4 runs (10 atoms, 12 bands): from 5 s (115 irreducible k-points) to 21 s (2,288 irreducible k-points) on 4 vCPUs (Intel Xeon), summing to 41 s.", "BoltzTraP2, band interpolation and Boltzmann transport (10 atoms, 12 bands, 6,991 irreducible k-points): 1.9 min on 32 vCPUs (AMD EPYC).", "Together these used 18 vCPU-hours."]}}